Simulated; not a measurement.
{"material": "Pm-3m LuMg(100) on P-4m2 Ga₂AsP(001) [zincblende (100)]", "family": "metals on semiconductors and insulators", "design": {"substrate": "Ga2AsP", "film": "LuMg", "fit": 1}, "method": "One abrupt interface between two stoichiometric slabs in vacuum, at 0 K, with the film strained to the substrate. Indices are on the axes of each space group's standard setting. Each crystal was relaxed beforehand in r²SCAN+rVV10 in VASP. The learned potential PET-MAD ranked its faces and endings, and with D3 chose the arrangement, and but for magnetic metals and some other magnets set the film's thinning and inner displacements and each slab's far face, which DFT holds as they are. r²SCAN+rVV10 in our DFT code (PAW, 480 eV, dipole correction) relaxed up to 6 Å on each side of the interface, and the same atoms of each slab alone, for up to three pairs of endings. The values are those of the pair with the highest work of separation less the cost of its two cuts, which is the potential's less what the bare slabs gain in DFT. Band edges are those of the unstrained bulk crystals in HSE06, plus any spin–orbit shift from r²SCAN in VASP, lined up by the atoms' potentials in each slab's middle, and followed to the interface along any field there.", "check_against_measurements": {"summary": "The barriers were compared with published measurements on 249 pairs, whatever face was measured and with a pair's two barriers related by its measured gap, and were 0.45 eV off for electrons and 0.53 for holes (root mean square), with the largest misses on wide gaps. Their differences between two substrates under one metal beat predicting none, though for electrons only narrowly without the gaps of over 5 eV, but those between two metals on one substrate didn't: they were 0.44 eV off against 0.38, though 70% of those measured at 0.2 eV or more had the right sign. The works were compared with those of 62 pairs, mostly from liquid drops on ceramics or glass and then raised by 28% (the median by which the solid metals' calculated surface energies exceed their liquids' measured surface tensions), and were 0.76 J/m² too high on average, most of all on nitrides, SiC and diamond, and their differences were worse than predicting none (1.04 against 0.54 J/m²). The dipole is unchecked. Where two metals' barriers were calculated to differ by 0.65 eV or more, the measured difference was typically a third of that, so a ranking of metals is the calculation's, and may not hold in real contacts. The 25 electron barriers that were calculated at 0.6 eV or less, with 1.5 eV or more for holes, were 0.5 eV too low on average. About a fifth of the library was added after this comparison: most of its magnets, ordered alloys and semimetals, every crystal of over 24 atoms, and those with Pr, Nd or a noble gas. Eleven electron barriers with those metals, seven of them Cr's, were then 0.77 eV off, or 0.43 without Cr on BN, which was 2.2 eV too low. Three more were stopped unfinished.", "properties": {"electron barrier": {"bar": "missed, with an error in a change of substrate of 0.63 eV, against a bar of 0.40 and 1.31 for predicting no change", "least_change_taken_as_resolved": "0.65 eV"}, "hole barrier": {"bar": "missed, with an error in a change of substrate of 0.80 eV, against a bar of 0.40 and 1.71 for predicting no change", "least_change_taken_as_resolved": "0.8 eV"}}, "failed": {"a barrier's change between two metals on one substrate": "an error of 0.44 eV, against a bar of 0.40 and 0.38 for predicting no change", "work of separation": "an error in a change of 1.04 J/m², against a bar of 0.45 and 0.54 for predicting no change"}}, "warnings": ["Under this face, Ga₂AsP's ordered cell has planes with unlike shares of As and P, where a random alloy's are alike. So its bare levels and the values belong to this ordering and ending, and needn't be the alloy's.", "The 4f electrons of Lu are held in the core, as for a trivalent atom, by pslibrary's PAW files with an added f projector that was set by agreement with VASP.", "Ga₂AsP is a small ordered cell, which stands for a crystal whose mixed atoms are usually disordered. Its gap and band edges may differ from a random one's by a few tenths of an eV.", "Nothing tests how far the two crystals would react in time, or whether this interface could be grown. Other faces, endings or oxygen contents can give very different values."], "caution": "Some of these results are doubtful; see the notes after them.", "substrate": {"formula": "Ga2AsP", "space_group": "P-4m2", "lattice_lengths_A": [3.912, 3.912, 5.561], "face": "(001)", "cells_in_the_ending": 2, "outer_planes_before_relaxing": "Ga, P₂ at 1.3 Å, Ga₂ at 2.7 Å", "on_the_relaxed_bare_face": "each element's outermost atom lies at a depth of 0.0 Å for Ga, 0.2 Å for P and 3.1 Å for As", "hse06_gap_eV": 1.76, "r2scan_rvv10_gap_without_spin_orbit_coupling_eV": 1.45, "spin_orbit_coupling_included": true, "bare_ionisation_energy_eV": 5.08, "bare_electron_affinity_eV": 3.32}, "film": {"formula": "LuMg", "space_group": "Pm-3m", "lattice_lengths_A": [3.71, 3.71, 3.71], "face": "(100)", "cells_in_the_ending": 1, "outer_planes_before_relaxing": "Lu, Mg at 1.9 Å", "on_the_relaxed_bare_face": "each element's outermost atom lies at a depth of 0.0 Å for Lu and 1.8 Å for Mg", "note": "The lattice lengths are the unstrained crystal's, and the bare levels the strained film's.", "bare_work_function_eV": 3.23}, "fit": "9 cells of LuMg(100) on 8 of Ga₂AsP(001), with [001] along [110], in 122.4 Å² and 200 atoms; the film is strained by −0.6% and −0.6% in the plane and +0.7% along its normal", "values": {"electron_barrier_eV": 0.84, "hole_barrier_eV": 0.92, "work_of_separation_J_per_m2": 2.91, "shortest_distance_across_A": 2.6, "interface_dipole_eV": -0.94}, "standard_errors": {}, "definitions": {"electron_barrier_eV": "The substrate's conduction edge less the Fermi level.", "hole_barrier_eV": "The Fermi level less the substrate's valence edge.", "work_of_separation_J_per_m2": "The energy to part the interface into two relaxed slabs, with the film still strained.", "shortest_distance_across_A": "The shortest distance between an atom of the substrate and one of the film.", "interface_dipole_eV": "How far joining raises the film's levels against the substrate's, from where a common vacuum level puts them."}, "search": ["the learned potential PET-MAD, with D3's dispersion, relaxed 32 placings of 4 pairs of endings, and has a work of separation of 2.96 J/m² for this one", "Ga₂AsP(001) is made neutral by a partly filled outer plane, and ends, before relaxing and in 2 cells of its face, in Ga, P₂ at 1.3 Å, Ga₂ at 2.7 Å", "LuMg ends, before relaxing and in one cell of its face, in Lu, Mg at 1.9 Å", "Ga₂AsP's indices are on its ordered cell's axes, and its (001) is the (100) face of its parent zincblende"], "other_endings": ["in the same DFT with Ga₂AsP ending in Ga, As₂ at 1.4 Å, Ga₂ at 2.9 Å, which ranks 0.48 J/m² behind: electron barrier 0.78 eV, hole barrier 0.98 eV, dipole −0.73 eV and work of separation 2.43 J/m², with a bare ionisation energy of 4.94 eV for Ga₂AsP and Lu–Ga nearest across (its joined cell's furthest atom, of Lu, moved 1.39 Å; less sure, for a rearranged joined cell)", "in the same DFT with LuMg ending in Mg, Lu at 1.9 Å, which ranks 1.32 J/m² behind: electron barrier 1.17 eV, hole barrier 0.59 eV, dipole −0.97 eV and work of separation 1.59 J/m², with a bare work function of 3.52 eV for LuMg and Mg–P nearest across (its joined cell's furthest atom, of Mg, moved 2.04 Å; less sure, for a rearranged joined cell)"], "bonding": "shortest distance across 2.60 Å (Lu–P, the film's atom first); contacts within 1.17 times their covalent radii and 0.7 Å of both atoms' shortest: Lu–P 18.0 per nm² at 2.60–2.98 Å, Lu–Ga 16.3 per nm² at 2.75–3.42 Å, Mg–Ga 3.3 per nm² at 2.80–3.04 Å", "structure": {"cell_A": [[7.824, 7.824, 0.0], [-7.824, 7.824, 0.0], [0.0, 0.0, 48.0]], "symbols": "Ga As As Ga Ga P P Ga Ga As As Ga Ga P P Ga Ga As As Ga Ga P P Ga Ga As As Ga Ga P P Ga Ga As As Ga Ga P P Ga Ga As As Ga Ga P P Ga Ga As As Ga Ga P P Ga Ga As As Ga Ga P P Ga Ga As As Ga Ga P P Ga Ga As As Ga Ga P P Ga Ga As As Ga Ga P P Ga Ga As As Ga Ga P P Ga Ga As As Ga Ga P P Ga Ga As As Ga Ga P P Ga Ga As As Ga Ga P P Ga Ga As As Ga Ga P P Ga Mg Lu Mg Lu Mg Lu Mg Lu Mg Lu Mg Lu Mg Lu Mg Lu Mg Lu Mg Lu Mg Lu Mg Lu Mg Lu Mg Lu Mg Lu Mg Lu Mg Lu Mg Lu Mg Lu Mg Lu Mg Lu Mg Lu Mg Lu Mg Lu Mg Lu Mg Lu Mg Lu Mg Lu Mg Lu Mg Lu Mg Lu Mg Lu Mg Lu Mg Lu Mg Lu Mg Lu", "substrate_atoms": 128, "positions_from_the_learned_potential_A": [[-1.96, 3.92, 6.64], [7.5, 7.83, 6.76], [0.32, 3.92, 6.75], [0.0, 5.87, 8.28], [-0.0, 1.96, 8.28], [-5.87, 9.77, 9.66], [1.96, 5.88, 9.66], [1.96, 3.91, 10.99], [-1.96, 3.91, 10.99], [0.0, 0.0, 12.43], [0.0, 3.91, 12.43], [0.0, 5.87, 13.87], [0.0, 1.96, 13.87], [1.96, 1.96, 15.21], [1.96, 5.87, 15.21], [1.96, 3.91, 16.55], [-1.96, 3.91, 16.55], [0.0, 0.0, 17.99], [0.0, 3.91, 17.99], [0.0, 5.87, 19.43], [0.0, 1.96, 19.43], [1.96, 1.96, 20.77], [1.96, 5.87, 20.77], [1.83, 3.91, 22.12], [-1.96, 3.92, 22.17], [-0.01, 0.1, 23.63], [-0.04, 3.99, 23.77], [0.13, 6.01, 25.28], [0.03, 2.0, 25.24], [-5.6, 9.87, 26.3], [2.48, 5.8, 26.13], [1.3, 4.19, 27.32], [-5.87, 7.83, 6.64], [3.59, 11.74, 6.76], [-3.59, 7.83, 6.75], [-3.91, 9.78, 8.28], [-3.91, 5.87, 8.28], [-1.96, 5.86, 9.66], [-1.95, 9.79, 9.66], [-1.96, 7.82, 10.99], [-5.87, 7.82, 10.99], [-3.91, 3.91, 12.43], [-3.91, 7.82, 12.43], [-3.91, 9.78, 13.87], [-3.91, 5.87, 13.87], [-1.96, 5.87, 15.21], [-1.96, 9.78, 15.21], [-1.96, 7.82, 16.55], [-5.87, 7.82, 16.55], [-3.91, 3.91, 17.99], [-3.91, 7.82, 17.99], [-3.91, 9.78, 19.43], [-3.91, 5.87, 19.43], [-1.96, 5.87, 20.77], [-1.96, 9.78, 20.77], [-1.86, 7.82, 22.1], [-5.95, 7.84, 22.07], [3.84, 11.54, 23.54], [-3.94, 7.78, 23.37], [-3.89, 9.74, 24.72], [-4.25, 5.8, 24.67], [-2.53, 5.66, 26.21], [-2.17, 9.56, 26.26], [-1.17, 7.3, 27.12], [1.96, 7.83, 6.64], [3.59, 3.92, 6.76], [4.23, 7.83, 6.75], [3.91, 9.78, 8.28], [3.91, 5.87, 8.28], [-1.96, 13.69, 9.66], [-1.95, 1.96, 9.66], [5.87, 7.82, 10.99], [1.96, 7.82, 10.99], [3.91, 3.91, 12.43], [3.91, 7.82, 12.43], [3.91, 9.78, 13.87], [3.91, 5.87, 13.87], [-1.96, 13.69, 15.21], [-1.96, 1.96, 15.21], [5.87, 7.82, 16.55], [1.96, 7.82, 16.55], [3.91, 3.91, 17.99], [3.91, 7.82, 17.99], [3.91, 9.78, 19.43], [3.91, 5.87, 19.43], [-1.96, 13.69, 20.77], [-1.96, 1.96, 20.77], [5.9, 7.85, 22.1], [1.99, 7.83, 22.11], [-3.89, 11.66, 23.31], [3.97, 7.96, 23.52], [3.88, 9.73, 25.34], [4.2, 5.82, 24.56], [-1.99, 13.41, 26.28], [-1.28, 1.76, 27.31], [4.12, 7.04, 27.31], [-1.96, 11.74, 6.64], [-0.32, 7.83, 6.76], [0.32, 11.74, 6.75], [0.0, 13.7, 8.28], [-0.0, 9.79, 8.28], [1.96, 9.77, 9.66], [-5.87, 5.88, 9.66], [1.96, 11.74, 10.99], [-1.96, 11.74, 10.99], [0.0, 7.82, 12.43], [0.0, 11.74, 12.43], [-0.0, 13.69, 13.87], [-0.0, 9.78, 13.87], [1.96, 9.78, 15.21], [1.96, 13.69, 15.21], [1.96, 11.74, 16.55], [-1.96, 11.74, 16.55], [0.0, 7.82, 17.99], [0.0, 11.74, 17.99], [-0.0, 13.69, 19.43], [-0.0, 9.78, 19.43], [1.96, 9.78, 20.77], [1.96, 13.69, 20.77], [1.93, 11.71, 22.09], [-1.86, 11.72, 22.05], [0.07, 7.84, 23.62], [0.02, 11.69, 23.63], [-0.01, 13.72, 24.95], [-0.01, 9.75, 25.16], [1.22, 9.68, 27.28], [-5.93, 6.05, 26.41], [-4.19, 4.59, 27.46], [-1.32, 7.02, 41.36], [-3.92, 7.02, 39.45], [-1.31, 7.02, 37.58], [-3.92, 7.02, 35.76], [-1.32, 7.02, 33.89], [-3.89, 7.04, 32.14], [-1.45, 6.94, 30.1], [-4.07, 7.71, 27.52], [1.29, 9.62, 41.36], [-1.31, 9.62, 39.45], [1.29, 9.62, 37.58], [-1.32, 9.62, 35.76], [1.29, 9.62, 33.89], [-1.31, 9.62, 32.1], [1.42, 9.61, 30.32], [-1.18, 9.61, 28.69], [-3.92, 4.41, 41.36], [1.29, 12.23, 39.45], [-3.92, 4.41, 37.58], [1.29, 12.23, 35.76], [-3.92, 4.41, 33.89], [1.23, 12.22, 32.02], [-3.98, 4.49, 30.19], [1.05, 12.14, 28.34], [1.29, 4.41, 41.36], [-1.31, 4.41, 39.45], [1.29, 4.41, 37.58], [-1.32, 4.41, 35.76], [1.29, 4.41, 33.89], [-1.29, 4.41, 32.01], [1.45, 4.47, 30.13], [-1.37, 4.33, 28.2], [3.9, 7.02, 41.36], [1.29, 7.02, 39.45], [3.9, 7.02, 37.58], [1.29, 7.02, 35.76], [3.9, 7.02, 33.89], [1.27, 7.01, 32.01], [3.94, 6.92, 30.13], [1.35, 7.11, 28.2], [-1.32, 1.8, 41.36], [3.9, 9.62, 39.45], [-1.31, 1.8, 37.58], [3.9, 9.62, 35.76], [-1.32, 1.8, 33.89], [3.9, 9.62, 32.09], [-1.46, 1.83, 30.29], [3.87, 9.68, 28.18], [-3.92, 9.62, 41.36], [1.29, 1.8, 39.45], [-3.92, 9.62, 37.58], [1.29, 1.8, 35.76], [-3.92, 9.62, 33.89], [1.28, 1.81, 32.08], [-3.93, 9.64, 30.22], [1.14, 1.79, 28.64], [-1.32, 12.23, 41.36], [3.9, 4.41, 39.45], [-1.31, 12.23, 37.58], [3.9, 4.41, 35.76], [-1.32, 12.23, 33.89], [3.88, 4.39, 32.15], [-1.55, 12.28, 30.19], [-3.65, 11.66, 27.55], [-6.53, 7.02, 41.36], [6.51, 7.02, 39.45], [-6.53, 7.02, 37.58], [6.51, 7.02, 35.76], [-6.53, 7.02, 33.89], [6.57, 7.03, 32.0], [-6.29, 6.96, 30.18], [6.69, 7.1, 28.34]], "relaxed_positions_A": [[-1.96, 3.92, 6.64], [7.5, 7.83, 6.76], [0.32, 3.92, 6.75], [0.0, 5.87, 8.28], [-0.0, 1.96, 8.28], [-5.87, 9.77, 9.66], [1.96, 5.88, 9.66], [1.96, 3.91, 10.99], [-1.96, 3.91, 10.99], [0.0, 0.0, 12.43], [0.0, 3.91, 12.43], [0.0, 5.87, 13.87], [0.0, 1.96, 13.87], [1.96, 1.96, 15.21], [1.96, 5.87, 15.21], [1.96, 3.91, 16.55], [-1.96, 3.91, 16.55], [0.0, 0.0, 17.99], [0.0, 3.91, 17.99], [0.0, 5.87, 19.43], [0.0, 1.96, 19.43], [1.96, 1.96, 20.77], [1.96, 5.87, 20.77], [1.83, 3.91, 22.13], [-1.95, 3.92, 22.18], [-0.03, 0.11, 23.63], [-0.04, 4.0, 23.77], [0.13, 6.06, 25.25], [0.03, 1.99, 25.28], [-5.61, 9.81, 26.29], [2.43, 5.79, 26.13], [1.26, 4.17, 27.36], [-5.87, 7.83, 6.64], [3.59, 11.74, 6.76], [-3.59, 7.83, 6.75], [-3.91, 9.78, 8.28], [-3.91, 5.87, 8.28], [-1.96, 5.86, 9.66], [-1.95, 9.79, 9.66], [-1.96, 7.82, 10.99], [-5.87, 7.82, 10.99], [-3.91, 3.91, 12.43], [-3.91, 7.82, 12.43], [-3.91, 9.78, 13.87], [-3.91, 5.87, 13.87], [-1.96, 5.87, 15.21], [-1.96, 9.78, 15.21], [-1.96, 7.82, 16.55], [-5.87, 7.82, 16.55], [-3.91, 3.91, 17.99], [-3.91, 7.82, 17.99], [-3.91, 9.78, 19.43], [-3.91, 5.87, 19.43], [-1.96, 5.87, 20.77], [-1.96, 9.78, 20.77], [-1.88, 7.82, 22.11], [-5.96, 7.84, 22.08], [3.85, 11.53, 23.54], [-3.95, 7.78, 23.38], [-3.9, 9.74, 24.73], [-4.24, 5.79, 24.69], [-2.47, 5.62, 26.17], [-2.16, 9.59, 26.25], [-1.18, 7.32, 27.12], [1.96, 7.83, 6.64], [3.59, 3.92, 6.76], [4.23, 7.83, 6.75], [3.91, 9.78, 8.28], [3.91, 5.87, 8.28], [-1.96, 13.69, 9.66], [-1.95, 1.96, 9.66], [5.87, 7.82, 10.99], [1.96, 7.82, 10.99], [3.91, 3.91, 12.43], [3.91, 7.82, 12.43], [3.91, 9.78, 13.87], [3.91, 5.87, 13.87], [-1.96, 13.69, 15.21], [-1.96, 1.96, 15.21], [5.87, 7.82, 16.55], [1.96, 7.82, 16.55], [3.91, 3.91, 17.99], [3.91, 7.82, 17.99], [3.91, 9.78, 19.43], [3.91, 5.87, 19.43], [-1.96, 13.69, 20.77], [-1.96, 1.96, 20.77], [5.88, 7.85, 22.1], [1.98, 7.83, 22.11], [-3.89, 11.68, 23.32], [3.94, 7.97, 23.53], [3.88, 9.73, 25.41], [4.18, 5.84, 24.58], [-1.99, 13.43, 26.27], [-1.27, 1.76, 27.37], [4.11, 7.08, 27.27], [-1.96, 11.74, 6.64], [-0.32, 7.83, 6.76], [0.32, 11.74, 6.75], [0.0, 13.7, 8.28], [-0.0, 9.79, 8.28], [1.96, 9.77, 9.66], [-5.87, 5.88, 9.66], [1.96, 11.74, 10.99], [-1.96, 11.74, 10.99], [0.0, 7.82, 12.43], [0.0, 11.74, 12.43], [0.0, 13.69, 13.87], [0.0, 9.78, 13.87], [1.96, 9.78, 15.21], [1.96, 13.69, 15.21], [1.96, 11.74, 16.55], [-1.96, 11.74, 16.55], [0.0, 7.82, 17.99], [0.0, 11.74, 17.99], [0.0, 13.69, 19.43], [0.0, 9.78, 19.43], [1.96, 9.78, 20.77], [1.96, 13.69, 20.77], [1.94, 11.71, 22.1], [-1.86, 11.72, 22.06], [0.06, 7.89, 23.6], [0.02, 11.71, 23.62], [-0.01, 13.73, 24.96], [-0.01, 9.79, 25.2], [1.23, 9.69, 27.32], [-5.94, 6.02, 26.41], [-4.17, 4.53, 27.4], [-1.3, 7.02, 41.41], [-3.91, 7.02, 39.5], [-1.3, 7.02, 37.64], [-3.91, 7.02, 35.81], [-1.3, 7.02, 33.94], [-3.88, 7.04, 32.13], [-1.4, 6.98, 30.13], [-4.06, 7.67, 27.52], [1.3, 9.63, 41.41], [-1.3, 9.63, 39.5], [1.31, 9.63, 37.64], [-1.3, 9.63, 35.81], [1.3, 9.63, 33.94], [-1.26, 9.62, 32.15], [1.39, 9.6, 30.3], [-1.21, 9.66, 28.69], [-3.91, 4.41, 41.41], [1.3, 12.23, 39.5], [-3.91, 4.41, 37.64], [1.3, 12.24, 35.81], [-3.91, 4.41, 33.94], [1.26, 12.2, 32.09], [-3.97, 4.51, 30.19], [1.09, 12.17, 28.4], [1.3, 4.41, 41.41], [-1.3, 4.41, 39.5], [1.31, 4.41, 37.64], [-1.3, 4.41, 35.81], [1.3, 4.41, 33.94], [-1.28, 4.4, 32.04], [1.43, 4.45, 30.17], [-1.38, 4.35, 28.25], [3.91, 7.02, 41.41], [1.3, 7.02, 39.5], [3.91, 7.02, 37.64], [1.3, 7.02, 35.81], [3.91, 7.02, 33.94], [1.28, 7.03, 32.04], [3.95, 6.93, 30.14], [1.35, 7.09, 28.2], [-1.3, 1.8, 41.41], [3.91, 9.63, 39.5], [-1.3, 1.8, 37.64], [3.91, 9.63, 35.81], [-1.3, 1.8, 33.94], [3.91, 9.63, 32.09], [-1.41, 1.81, 30.27], [3.88, 9.68, 28.22], [-3.91, 9.63, 41.41], [1.3, 1.8, 39.5], [-3.91, 9.63, 37.64], [1.3, 1.8, 35.81], [-3.91, 9.63, 33.94], [1.25, 1.81, 32.14], [-3.92, 9.63, 30.24], [1.19, 1.76, 28.67], [-1.3, 12.23, 41.41], [3.91, 4.41, 39.5], [-1.3, 12.23, 37.64], [3.91, 4.41, 35.81], [-1.3, 12.24, 33.94], [3.89, 4.4, 32.16], [-1.49, 12.28, 30.26], [-3.66, 11.67, 27.54], [-6.52, 7.02, 41.41], [6.52, 7.02, 39.5], [-6.52, 7.02, 37.64], [6.52, 7.02, 35.81], [-6.52, 7.02, 33.94], [6.57, 7.06, 32.07], [-6.36, 6.97, 30.28], [6.68, 7.06, 28.36]], "largest_force_eV_per_A": 0.066}, "notes_on_the_results": {"known_limit": "Against measurements of liquid metals on crystals with a gap, this method's works of separation did worse than predicting no change. They are those of ideal, clean faces, and can be many times the measured ones, above all on diamond, SiC and nitrides. Where our DFT code holds a lanthanide's 4f shell in the core, it uses pslibrary's PAW files with an added f projector. That projector was set by agreement with VASP, so a repeat in VASP isn't wholly independent. ", "warnings": ["Ga₂AsP's bare levels, and so the dipole, are those of its partly filled plane, and may be far from a real surface's. So may the line-up, where the crystals hardly bond.", "The joined cell has rearranged, moving an atom of Ga in Ga₂AsP by 1.9 Å, and another search could end elsewhere.", "The crystals have begun to react or mix, and the values include that. These atoms have lost at least half of their shortest bonds to their own crystal, and are bonded to the other: 1 Ga of Ga₂AsP (from P to Lu) and 2 P of Ga₂AsP (from Ga to Lu)."]}, "run_times": ["structure search with the learned potential PET-MAD and D3 (200 atoms): 549 s on 16 vCPUs (AMD EPYC).", "r²SCAN+rVV10 potentials and edges of a bulk crystal in our DFT code (4 atoms): 7 s on 16 vCPUs (Intel Xeon).", "HSE06 band edges of a bulk crystal in our DFT code (4 atoms): 6 s on 16 vCPUs (AMD EPYC).", "r²SCAN+rVV10 relaxation of a slab in our DFT code, 5 runs (72 to 200 atoms): 237 to 14,059 s each on 16 vCPUs (Intel Xeon).", "r²SCAN+rVV10 single point of a slab in our DFT code, 3 runs (200 atoms): 1,534 to 2,498 s each on 60 vCPUs (AMD EPYC, Intel Xeon).", "r²SCAN+rVV10 relaxation of a slab in our DFT code, 2 runs (128 atoms): 89 to 219 s each on 16 vCPUs (AMD EPYC, Intel Xeon).", "r²SCAN+rVV10 single point of a slab in our DFT code, 2 runs (128 atoms): 318 to 490 s each on 16 vCPUs (Intel Xeon).", "r²SCAN+rVV10 single point of a slab in our DFT code, 2 runs (72 atoms): 119 to 403 s each on 16 vCPUs (AMD EPYC, Intel Xeon)."]}